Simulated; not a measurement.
{"subject": "Diffusion of the Co interstitial along the coincidence interface of Si-terminated CoSi2(111) with N-terminated WC-type TaN(0001)", "series": ["Interstitials diffusing along the coincidence interface of Si-terminated CoSi2(111) with N-terminated WC-type TaN(0001), in which the moving element changes", "Diffusion of the Co interstitial along interfaces of CoSi2 (fluorite), in which the liner or cap changes"], "method": "Plane-wave PAW r²SCAN, at a cutoff of 510 eV, with no spin–orbit coupling, zero-point energy, tunnelling or entropy. The periodic cell has 189 sites and one defect, 9.9 Å from its images. Its size is fixed, as are the atoms at its second interface, 15.2 Å away through the CoSi2 and 9.9 Å on the other side. The perfect crystal's cell has 96 sites, and meshes that are about as dense. A learned potential proposed the defect's forms and the hops between them, some of several atoms at once, from 4.5 Å into the CoSi2, where heights are negative, to 1.0 Å beyond the interface. An optimiser of ours then relaxed on r²SCAN's forces the forms that might be lowest, and the forms and saddles of the lowest routes, aiming at 0.03 eV/Å, on 4 k-points and with a Gaussian smearing of 0.25 eV. Those runs had no spin. For some lesser hop it found only a path that stays under the route's top, and no saddle. Hops in which atoms pass from site to site in a ring round the cell, or that take an antisite about half its width from the rest of the defect, were left out. Each relaxed hop was traced from end to end, in steps that move no atom by more than about 1 Å, so a short one may have no points but its ends and its top. No frequencies were calculated. Each energy is a single point on 28 k-points, with a search for lower electronic states, extrapolated from a smearing of 0.15 eV. There the program solves a few k-points and interpolates to the rest, and the search's trials take a coarser mesh. The other methods are such single points on r²SCAN's deciding structures, on 28 k-points, scaled to their own volume of CoSi2: PBEsol (480 eV, lengths × 0.9993) and RPBE (480 eV, lengths × 1.0144). Lengths, charges and moments are r²SCAN's. A route is a chain of hops that carries the defect on without end, at least partly along the named direction, and its migration barrier is its highest point over that defect's lowest form. Forms with Co on the other element's site, beside an extra atom of that, were sought too, and a barrier counts from one if it's lowest. Hops to them weren't sought systematically, though any that turned up count, and that atom wasn't followed away. The clean interface has the crystal's composition, and a strongly bound defect may mean that a real one doesn't. Each migration barrier counts from the lowest state in its own cell, so where the interface binds the mover it can have a higher one than the crystal and still carry more.", "known_errors": "In random cases without a gap, a second search, twice as hard and on another potential, changed the easiest direction's value by 0.03 eV on average (2% of the mean value), and by over 0.1 eV in 4 of 32, and the other direction's by 0.02 eV on average (1% of the mean value), and by over 0.1 eV in 3 of 32. In tests, mostly of metals' grain boundaries, a new search in a cell of about twice the area changed the easiest direction's value by 0.15 eV on average (8% of the mean value), and by over 0.1 eV in 7 of 12, and the other direction's by 0.13 eV on average (6% of the mean value), and by over 0.1 eV in 3 of 11. One ordered boundary or interface at 0 K isn't a real one, which is more disordered and has many routes. ", "lab_check": "This sort missed its lab check, of activation energies along wires' interfaces. Differences between liners or caps were off by 0.39 eV, or 128% of their measured size. Real liners and caps are often amorphous, and ours are crystals.", "clean_interface": {"method": "r²SCAN", "surface_cells_of_wire_and_partner": [7, 12], "angle_between_their_shortest_lattice_vectors_deg": 10.9, "wire_strain_percent": 0, "partner_principal_strains_percent": [-2.2, -2.2], "wire_thickness_A": 15.2, "partner_thickness_A": 9.9, "wire_atoms_in_a_full_layer": 21, "wire_atoms_added_at_the_interface": 0, "wires_outer_layers": [{"atoms": 21, "spacing_from_the_partners_first_layer_A": 2.14}], "pairs_across_the_interface": {"Co-N": {"shortest_A": 2.03, "within_2.36_A": {"pairs_per_nm2": 7.0, "mean_A": 2.12}}, "Co-Ta": {"shortest_A": 3.08, "within_3.55_A": {"pairs_per_nm2": 3.5, "mean_A": 3.29}}, "Si-N": {"shortest_A": 1.7, "within_2.18_A": {"pairs_per_nm2": 14.0, "mean_A": 1.8}}, "Si-Ta": {"shortest_A": 2.53, "within_3.37_A": {"pairs_per_nm2": 12.8, "mean_A": 3.0}}}, "a_layer_of_the_wire": "It has 3 planes, over which its values are means. The outermost plane is 1.38 Å from the partner's first layer.", "work_of_parting_one_layer_within_the_wire_J_m2": 3.07, "found_by": "learned potentials' searches over translations and the number of the wire's formula units, with the lowest forms relaxed in r²SCAN. The orientation and termination were chosen, and the interface was kept sharp."}, "doubts": ["Some of these results are doubtful; see the notes after them."], "in_the_perfect_crystal": [{"defect": "the Co interstitial", "searched": {"PET-OMAT": {"starts": 148, "forms": 12, "paths": 334}, "r²SCAN": {"forms": 8, "paths": 1}}, "forms": [{"form": "A", "atoms_between_sites": ["Co"], "Co_atom_farthest_off_a_site": {"neighbours_A": {"Si": [2.41, 2.41, 2.41, 2.41, 2.41, 2.41, 2.41, 2.42], "Co": [2.58, 2.58, 2.58, 2.58, 2.58, 2.58]}, "next_atom_beyond_those_A": 4.4, "Voronoi_volume_A3": 10.1, "from_the_nearest_Co_site_A": 2.66, "Bader_charge_e": -0.16}, "host_atoms_well_off_their_sites": 1, "over_the_lowest_form_eV": {"r²SCAN": 0.0}}, {"form": "B", "atoms_between_sites": ["Co", "Co"], "Co_atom_farthest_off_a_site": {"neighbours_A": {"Si": [2.4, 2.4, 2.41, 2.42, 2.42, 2.43, 2.44, 2.49], "Co": [2.55, 2.57, 2.57, 2.58, 2.59, 2.59]}, "next_atom_beyond_those_A": 4.31, "Voronoi_volume_A3": 10.2, "from_the_nearest_Co_site_A": 2.64, "Bader_charge_e": -0.15}, "host_atoms_well_off_their_sites": 2, "over_the_lowest_form_eV": {"r²SCAN": 1.27}}, {"form": "C", "atoms_between_sites": ["Co", "Co"], "Co_atom_farthest_off_a_site": {"neighbours_A": {"Si": [2.33, 2.34, 2.35, 2.36, 2.44, 2.44, 2.45, 2.45], "Co": [2.57, 2.58, 2.59, 2.61, 2.63]}, "next_atom_beyond_those_A": 3.69, "Voronoi_volume_A3": 10.4, "from_the_nearest_Co_site_A": 2.6, "Bader_charge_e": -0.3}, "host_atoms_well_off_their_sites": 2, "over_the_lowest_form_eV": {"r²SCAN": 1.5}}, {"form": "D", "atoms_between_sites": ["Co", "Co"], "Co_atom_farthest_off_a_site": {"neighbours_A": {"Si": [2.39, 2.39, 2.4, 2.4, 2.41, 2.41, 2.41, 2.41], "Co": [2.58, 2.58, 2.6, 2.6, 2.61, 2.61]}, "next_atom_beyond_those_A": 3.88, "Voronoi_volume_A3": 10.1, "from_the_nearest_Co_site_A": 2.65, "Bader_charge_e": -0.2}, "host_atoms_well_off_their_sites": 2, "over_the_lowest_form_eV": {"r²SCAN": 1.66}}, {"form": "E", "atoms_between_sites": ["Co", "Co"], "Co_atom_farthest_off_a_site": {"neighbours_A": {"Si": [2.27, 2.27, 2.27, 2.27, 2.57, 2.57, 2.57, 2.57], "Co": [2.6, 2.6, 2.6, 2.6, 2.9]}, "next_atom_beyond_those_A": 4.25, "Voronoi_volume_A3": 10.9, "from_the_nearest_Co_site_A": 2.39, "Bader_charge_e": -0.37}, "host_atoms_well_off_their_sites": 2, "over_the_lowest_form_eV": {"r²SCAN": 1.71}}, {"form": "F", "atoms_between_sites": ["Co", "Co"], "Co_atom_farthest_off_a_site": {"neighbours_A": {"Si": [2.4, 2.4, 2.4, 2.4, 2.41, 2.41, 2.41, 2.41], "Co": [2.58, 2.59, 2.6, 2.6, 2.6, 2.6]}, "next_atom_beyond_those_A": 4.39, "Voronoi_volume_A3": 10.1, "from_the_nearest_Co_site_A": 2.66, "Bader_charge_e": -0.18}, "host_atoms_well_off_their_sites": 2, "over_the_lowest_form_eV": {"r²SCAN": 1.82}}, {"form": "G", "atoms_between_sites": ["Co", "Co", "Co"], "Co_atom_farthest_off_a_site": {"neighbours_A": {"Si": [2.31, 2.32, 2.35, 2.35, 2.39, 2.39, 2.4, 2.4], "Co": [2.58, 2.58, 2.59, 2.59]}, "next_atom_beyond_those_A": 3.7, "Voronoi_volume_A3": 10.2, "from_the_nearest_Co_site_A": 2.65, "Bader_charge_e": -0.4}, "host_atoms_well_off_their_sites": 3, "over_the_lowest_form_eV": {"r²SCAN": 2.73}}, {"form": "H", "atoms_between_sites": ["Co", "Co", "Co"], "Co_atom_farthest_off_a_site": {"neighbours_A": {"Si": [2.34, 2.36, 2.38, 2.42, 2.43, 2.43, 2.44, 2.46], "Co": [2.54, 2.56, 2.56, 2.58, 2.72]}, "next_atom_beyond_those_A": 4.25, "Voronoi_volume_A3": 10.4, "from_the_nearest_Co_site_A": 2.59, "Bader_charge_e": -0.25}, "host_atoms_well_off_their_sites": 3, "over_the_lowest_form_eV": {"r²SCAN": 2.85}}], "main_hops": [{"hop": 1, "between_forms": ["A", "E"], "atoms_that_move_A": [["Co", 2.47]], "Co_at_the_top": {"neighbours_A": {"Si": [2.17, 2.17, 2.17, 2.17]}, "next_atom_beyond_those_A": 2.92, "Voronoi_volume_A3": 13.6, "Bader_charge_e": -0.78}, "top_over_its_two_ends_eV": {"r²SCAN": [2.7, 0.99]}, "top_over_the_lowest_form_eV": {"r²SCAN": 2.7}}], "lowest_route_in_any_direction": {"hops_in_a_repeat": 2, "repeat_A": 5.32, "highest_hop": 1, "migration_barrier_eV": {"r²SCAN": 2.7, "PBEsol": 2.58, "RPBE": 2.33}}}], "at_the_interface": [{"defect": "the Co interstitial", "searched": {"PET-OMAT": {"starts": 354, "forms": 139, "paths": 624}, "r²SCAN": {"forms": 32, "paths": 13, "further_tops_looked_at": 31}}, "forms": [{"form": "A", "atoms_between_sites": ["Co", "Si", "Si", "Si", "Si"], "Co_atom_farthest_off_a_site": {"height_A": -2.89, "neighbours_A": {"Si": [2.32, 2.38, 2.39, 2.43, 2.45, 2.48, 2.51, 2.56], "Co": [2.48, 2.5, 2.57, 2.6, 2.66, 2.69]}, "next_atom_beyond_those_A": 3.72, "Voronoi_volume_A3": 10.3, "from_the_nearest_Co_site_A": 1.9, "Bader_charge_e": -0.15}, "host_atoms_well_off_their_sites": 1, "over_the_lowest_form_eV": {"r²SCAN": 0.0}}, {"form": "B", "atoms_between_sites": ["Co", "Co", "Si"], "Co_atom_farthest_off_a_site": {"height_A": -2.79, "neighbours_A": {"Si": [2.3, 2.36, 2.36, 2.43, 2.52, 2.54, 2.56, 2.59], "Co": [2.46, 2.51, 2.6, 2.62, 2.65, 2.76]}, "next_atom_beyond_those_A": 3.79, "Voronoi_volume_A3": 10.5, "from_the_nearest_Co_site_A": 2.4, "Bader_charge_e": -0.17, "moment_muB": 0.22}, "host_atoms_well_off_their_sites": 1, "over_the_lowest_form_eV": {"r²SCAN": 0.0}}, {"form": "C", "atoms_between_sites": ["Co", "Co", "Co", "Si", "Si", "Si"], "Co_atom_farthest_off_a_site": {"height_A": -2.87, "neighbours_A": {"Si": [2.35, 2.35, 2.38, 2.42, 2.43, 2.51, 2.51, 2.53], "Co": [2.48, 2.49, 2.61, 2.61, 2.62, 2.71]}, "next_atom_beyond_those_A": 3.74, "Voronoi_volume_A3": 10.3, "from_the_nearest_Co_site_A": 2.41, "Bader_charge_e": -0.15}, "host_atoms_well_off_their_sites": 2, "over_the_lowest_form_eV": {"r²SCAN": 0.05}}, {"form": "D", "atoms_between_sites": ["Co"], "Co_atom_farthest_off_a_site": {"height_A": -2.69, "neighbours_A": {"Si": [2.26, 2.31, 2.37, 2.41, 2.42, 2.51, 2.68, 2.76], "Co": [2.42, 2.57, 2.6, 2.67, 2.68, 2.81]}, "next_atom_beyond_those_A": 3.6, "Voronoi_volume_A3": 10.5, "from_the_nearest_Co_site_A": 2.34, "Bader_charge_e": -0.25, "moment_muB": 0.45}, "host_atoms_well_off_their_sites": 1, "over_the_lowest_form_eV": {"r²SCAN": 0.05}}, {"form": "E", "atoms_between_sites": ["Co", "Co", "Si", "Si", "Si"], "Co_atom_farthest_off_a_site": {"height_A": -2.78, "neighbours_A": {"Si": [2.26, 2.28, 2.31, 2.46, 2.49, 2.51, 2.52, 2.59], "Co": [2.52, 2.54, 2.62, 2.69, 2.79]}, "next_atom_beyond_those_A": 3.63, "Voronoi_volume_A3": 10.7, "from_the_nearest_Co_site_A": 2.19, "Bader_charge_e": -0.36}, "host_atoms_well_off_their_sites": 3, "over_the_lowest_form_eV": {"r²SCAN": 0.13}}, {"form": "F", "atoms_between_sites": ["Co", "Co", "Si", "Si", "Si", "Si"], "Co_atom_farthest_off_a_site": {"height_A": -2.91, "neighbours_A": {"Si": [2.33, 2.34, 2.34, 2.4, 2.42, 2.46, 2.47, 2.63], "Co": [2.53, 2.55, 2.56, 2.6, 2.62, 2.65]}, "next_atom_beyond_those_A": 3.79, "Voronoi_volume_A3": 10.2, "from_the_nearest_Co_site_A": 2.33, "Bader_charge_e": -0.18}, "host_atoms_well_off_their_sites": 1, "over_the_lowest_form_eV": {"r²SCAN": 0.18}}, {"form": "G", "atoms_between_sites": ["Co", "Co", "Co", "Si", "Si", "Si", "Si"], "Co_atom_farthest_off_a_site": {"height_A": -2.73, "neighbours_A": {"Si": [2.25, 2.3, 2.31, 2.38, 2.44, 2.5, 2.6, 2.66], "Co": [2.5, 2.6, 2.62, 2.75, 2.78]}, "next_atom_beyond_those_A": 3.54, "Voronoi_volume_A3": 10.9, "from_the_nearest_Co_site_A": 2.41, "Bader_charge_e": -0.34}, "host_atoms_well_off_their_sites": 3, "over_the_lowest_form_eV": {"r²SCAN": 0.2}}, {"form": "H", "atoms_between_sites": ["Co", "Co", "Si", "Si", "Si"], "Co_atom_farthest_off_a_site": {"height_A": -2.94, "neighbours_A": {"Si": [2.34, 2.36, 2.38, 2.39, 2.48, 2.5, 2.54, 2.54], "Co": [2.48, 2.54, 2.59, 2.59, 2.6, 2.7]}, "next_atom_beyond_those_A": 3.75, "Voronoi_volume_A3": 10.3, "from_the_nearest_Co_site_A": 2.01, "Bader_charge_e": -0.17}, "host_atoms_well_off_their_sites": 4, "over_the_lowest_form_eV": {"r²SCAN": 0.28}}, {"form": "I", "atoms_between_sites": ["Co", "Co", "Co", "Si", "Si"], "Co_atom_farthest_off_a_site": {"height_A": -2.84, "neighbours_A": {"Si": [2.28, 2.32, 2.32, 2.41, 2.52, 2.53, 2.54, 2.55], "Co": [2.47, 2.5, 2.62, 2.66, 2.75]}, "next_atom_beyond_those_A": 3.68, "Voronoi_volume_A3": 10.7, "from_the_nearest_Co_site_A": 2.49, "Bader_charge_e": -0.29}, "host_atoms_well_off_their_sites": 2, "over_the_lowest_form_eV": {"r²SCAN": 0.44}}, {"form": "J", "atoms_between_sites": ["Co", "Co", "Co", "Si", "Si", "Si", "Si"], "Co_atom_farthest_off_a_site": {"height_A": -2.73, "neighbours_A": {"Si": [2.32, 2.33, 2.38, 2.39, 2.42, 2.44, 2.51, 2.6], "Co": [2.6, 2.61, 2.66, 2.66, 2.77]}, "next_atom_beyond_those_A": 3.38, "Voronoi_volume_A3": 11.0, "from_the_nearest_Co_site_A": 2.33, "Bader_charge_e": -0.24}, "host_atoms_well_off_their_sites": 4, "over_the_lowest_form_eV": {"r²SCAN": 0.52}}, {"form": "K", "atoms_between_sites": ["Co", "Co", "Co", "Co", "Si", "Si", "Si"], "Co_atom_farthest_off_a_site": {"height_A": -2.9, "neighbours_A": {"Si": [2.29, 2.36, 2.37, 2.44, 2.46, 2.46, 2.53, 2.57], "Co": [2.41, 2.58, 2.61, 2.62, 2.66, 2.68]}, "next_atom_beyond_those_A": 3.72, "Voronoi_volume_A3": 10.3, "from_the_nearest_Co_site_A": 2.41, "Bader_charge_e": -0.18, "moment_muB": 0.25}, "host_atoms_well_off_their_sites": 3, "over_the_lowest_form_eV": {"r²SCAN": 0.57}}], "main_hops": [{"hop": 1, "between_forms": ["J", "E"], "atoms_that_move_A": [["Co", 2.13]], "Co_at_the_top": {"height_A": -2.11, "neighbours_A": {"Si": [2.19, 2.2, 2.21, 2.22, 2.68], "Co": [2.44]}, "next_atom_beyond_those_A": 2.83, "Voronoi_volume_A3": 12.8, "moment_muB": 0.53}, "top_over_its_two_ends_eV": {"r²SCAN": [0.85, 1.24]}, "top_over_the_lowest_form_eV": {"r²SCAN": 1.37}}, {"hop": 2, "between_forms": ["K", "J"], "atoms_that_move_A": [["Co", 2.08]], "Co_at_the_top": {"height_A": -2.2, "neighbours_A": {"Si": [2.11, 2.13, 2.13, 2.21]}, "next_atom_beyond_those_A": 2.57, "Voronoi_volume_A3": 12.5, "Bader_charge_e": -1.04}, "top_over_its_two_ends_eV": {"r²SCAN": [0.84, 0.9]}, "top_over_the_lowest_form_eV": {"r²SCAN": 1.42}}, {"hop": 3, "between_forms": ["I", "D"], "atoms_that_move_A": [["Co", 2.87], ["Si", 1.06], ["Si", 0.9]], "Co_at_the_top": {"height_A": -2.02, "neighbours_A": {"Si": [2.14, 2.19, 2.2, 2.22]}, "next_atom_beyond_those_A": 2.67, "Voronoi_volume_A3": 13.4, "Bader_charge_e": -0.57, "moment_muB": 0.88}, "top_over_its_two_ends_eV": {"r²SCAN": [1.22, 1.61]}, "top_over_the_lowest_form_eV": {"r²SCAN": 1.66}}], "lowest_route_along_[-101]": {"hops_in_a_repeat": 7, "repeat_A": {"[-101]": 9.4, "[1-21]": 3.26}, "highest_hop": 3, "migration_barrier_eV": {"r²SCAN": 1.66, "PBEsol": 1.8, "RPBE": 1.41}}, "lowest_route_along_[1-21]": {"hops_in_a_repeat": 7, "repeat_A": {"[-101]": 9.4, "[1-21]": 3.26}, "highest_hop": 3, "migration_barrier_eV": {"r²SCAN": 1.66, "PBEsol": 1.8, "RPBE": 1.41}}}], "result": {"in the perfect crystal": {"migration_barrier_eV": {"r²SCAN": 2.7, "PBEsol": 2.58, "RPBE": 2.33}}, "along [-101]": {"migration_barrier_eV": {"r²SCAN": 1.66, "PBEsol": 1.8, "RPBE": 1.41}}, "along [1-21]": {"migration_barrier_eV": {"r²SCAN": 1.66, "PBEsol": 1.8, "RPBE": 1.41}}, "segregation_energy_eV_negative_if_bound": {"r²SCAN": -0.04, "PBEsol": -0.12, "RPBE": -0.11}, "easiest_top_over_the_lowest_state_in_the_perfect_crystal_eV": {"r²SCAN": 1.61, "PBEsol": 1.68, "RPBE": 1.31}, "easiest_direction_less_the_perfect_crystal_eV": {"r²SCAN": -1.04, "PBEsol": -0.78, "RPBE": -0.91}, "agreement": "The methods agree on the sign. In r²SCAN, PBEsol and RPBE the migration barrier is lower along the interface. They span 0.26 eV, or 25% of the largest.", "with_the_segregation_energy_counted": {"about": "That difference plus the segregation energy is the change in the activation energy of the flux that this defect carries, while it's dilute and in equilibrium with the perfect crystal. A strongly bound one soon fills its sites, and then gains less. Another defect may carry more.", "easiest_direction_less_the_perfect_crystal_eV": {"r²SCAN": -1.09, "PBEsol": -0.9, "RPBE": -1.02}, "agreement": "The methods agree on the sign. In r²SCAN, PBEsol and RPBE that flux has a lower activation energy along the interface. They span 0.19 eV, or 17% of the largest."}, "log10_rates": {"about": "The common logarithm of (kT/h) exp(−E/kT), per second, with that migration barrier as E. The prefactor is assumed, and entropies and correlation are left out, so it may be off by a few powers of ten. It's for a defect that is already there.", "at_100_C": {"easiest direction": {"r²SCAN": -9.5, "PBEsol": -11.4, "RPBE": -6.2, "spread": 5.2}, "perfect crystal": {"r²SCAN": -23.6, "PBEsol": -22.0, "RPBE": -18.6, "spread": 5.0}}, "at_400_C": {"easiest direction": {"r²SCAN": 0.7, "PBEsol": -0.3, "RPBE": 2.6, "spread": 2.9}, "perfect crystal": {"r²SCAN": -7.1, "PBEsol": -6.2, "RPBE": -4.3, "spread": 2.8}}}}, "structures": {"of": "the Co interstitial, at the interface, relaxed in r²SCAN", "cell_A": [[9.3964, 3.255, 0.0], [-7.5171, 6.51, 0.0], [-0.7754, 0.2275, 25.0582]], "interface_at_z_A": 12.53, "symbols": "Si Si Si Si Si Si Si Si Si Si Si Si Si Si Ta Ta Ta Ta Ta Ta Ta Ta Ta Ta Ta Ta N N N N N N N N N N N N Co Co Co Co Co Co Co Si Si Si Si Si Si Si Si Si Si Si Si Si Si Si Si Si Si Si Si Si Si Si Si Si Si Si Si Si Si Si Si Si Si Si Si Si Si Si Si Si Si Si Si Si Si Si Si Si Si Si Si Si Si Si Si N N N N N N N N N N N N Ta Ta Ta Ta Ta Ta Ta Ta Ta Ta Ta Ta N N N N N N N N N N N N Ta Ta Ta Ta Ta Ta Ta Ta Ta Ta Ta Ta N N N N N N N N N N N N Co Co Co Co Co Co Co Co Co Co Co Co Co Co Co Co Co Co Co Co Co Co Co Co Co Co Co Co Co", "lowest_form_A": [[-0.59, 0.9, 23.2], [-2.21, 4.07, 23.35], [-4.24, 7.51, 22.83], [1.65, 4.19, 22.98], [0.08, 7.57, 22.54], [5.31, 4.47, 23.31], [3.68, 7.44, 23.27], [-2.16, 1.92, 24.7], [-4.09, 5.49, 24.52], [1.62, 2.03, 24.68], [-0.27, 5.27, 24.54], [-2.31, 8.39, 24.72], [3.48, 5.18, 24.72], [1.52, 8.48, 24.53], [0.34, 1.65, 20.4], [-3.5, 4.88, 20.4], [-2.52, 2.18, 20.39], [0.32, 9.25, 20.28], [-6.31, 5.42, 20.39], [4.04, 5.92, 20.4], [5.02, 3.21, 20.4], [1.24, 6.48, 20.29], [2.19, 3.77, 20.4], [-4.4, 7.58, 20.32], [-1.62, 7.06, 20.34], [-0.64, 4.39, 20.41], [-1.22, 1.07, 21.62], [-5.1, 4.27, 21.66], [5.32, 4.85, 21.65], [-1.12, 8.68, 21.72], [1.47, 8.1, 21.56], [2.38, 5.4, 21.76], [3.46, 2.63, 21.77], [-0.35, 6.09, 21.67], [0.6, 3.31, 21.8], [-5.9, 7.04, 21.73], [-3.16, 6.54, 21.75], [-2.22, 3.82, 21.66], [6.92, 2.9, 23.79], [-4.01, 3.24, 24.41], [-6.06, 6.5, 23.66], [-0.22, 3.02, 23.9], [-2.21, 6.38, 23.61], [3.49, 3.05, 23.75], [1.75, 6.31, 23.8], [-5.17, 6.06, 1.0], [0.54, 2.77, 1.11], [-1.34, 6.02, 0.99], [4.26, 2.78, 1.09], [2.4, 6.04, 1.04], [0.47, 9.24, 1.05], [6.17, 5.92, 1.46], [0.57, 0.57, 2.65], [-1.31, 3.86, 2.61], [-3.24, 7.05, 2.64], [2.38, 3.84, 2.65], [0.53, 7.1, 2.63], [6.17, 3.77, 2.69], [4.25, 7.13, 2.64], [-3.16, 4.91, 4.1], [2.48, 1.66, 4.18], [0.6, 4.92, 4.13], [-1.29, 8.16, 4.18], [4.34, 4.91, 4.21], [2.47, 8.18, 4.13], [-1.28, 1.65, 4.2], [-5.04, 6.0, 5.71], [0.61, 2.74, 5.71], [-1.26, 5.99, 5.7], [4.36, 2.73, 5.7], [2.5, 6.0, 5.71], [0.61, 9.24, 5.7], [6.25, 6.01, 5.7], [-1.2, 3.82, 7.12], [-3.09, 7.09, 7.23], [2.55, 3.82, 7.23], [0.68, 7.05, 7.22], [6.3, 3.83, 7.24], [4.45, 7.1, 7.22], [0.63, 0.57, 7.23], [-3.16, 4.95, 8.65], [2.58, 1.68, 8.83], [0.77, 4.95, 8.68], [-1.22, 8.15, 8.81], [4.48, 4.92, 8.82], [2.54, 8.16, 8.8], [-1.18, 1.53, 8.76], [0.88, 2.7, 10.35], [-1.14, 6.11, 10.31], [4.48, 2.82, 10.26], [2.64, 5.99, 10.34], [0.63, 9.19, 10.27], [6.36, 5.87, 10.3], [-4.93, 6.01, 10.29], [-0.84, 3.59, 12.1], [-3.03, 6.91, 11.64], [2.64, 4.08, 12.03], [0.54, 7.0, 11.99], [6.49, 3.83, 12.2], [4.48, 7.16, 11.62], [-6.7, 7.06, 11.65], [-1.42, 1.09, 13.11], [-5.03, 4.27, 13.28], [5.29, 4.8, 13.14], [-1.3, 8.77, 13.13], [1.5, 8.04, 13.13], [2.44, 5.31, 13.32], [3.25, 2.76, 13.16], [-0.29, 6.03, 13.27], [0.45, 3.3, 13.3], [-6.11, 7.07, 13.26], [-3.17, 6.54, 13.3], [-2.17, 3.84, 13.2], [0.2, 1.63, 14.55], [-3.48, 4.89, 14.52], [-2.57, 2.2, 14.53], [0.28, 9.22, 14.5], [-6.32, 5.39, 14.5], [4.03, 5.92, 14.54], [4.92, 3.23, 14.52], [1.25, 6.48, 14.59], [2.07, 3.76, 14.62], [-4.48, 7.61, 14.51], [-1.6, 7.09, 14.52], [-0.69, 4.41, 14.63], [-1.32, 1.09, 16.01], [-5.06, 4.33, 16.0], [5.28, 4.87, 16.02], [-1.3, 8.69, 16.0], [1.53, 8.14, 16.0], [2.48, 5.4, 16.06], [3.38, 2.7, 16.03], [-0.35, 5.99, 16.05], [0.55, 3.25, 16.07], [-6.01, 7.05, 16.0], [-3.18, 6.52, 16.0], [-2.25, 3.81, 16.04], [0.27, 1.62, 17.46], [-3.49, 4.88, 17.46], [-2.55, 2.17, 17.46], [0.28, 9.23, 17.42], [-6.3, 5.42, 17.44], [4.04, 5.96, 17.47], [4.97, 3.25, 17.45], [1.22, 6.51, 17.45], [2.15, 3.79, 17.49], [-4.43, 7.58, 17.44], [-1.61, 7.06, 17.44], [-0.68, 4.34, 17.49], [-1.27, 1.1, 18.88], [-5.06, 4.33, 18.91], [5.3, 4.86, 18.91], [-1.28, 8.68, 18.86], [1.54, 8.14, 18.84], [2.48, 5.4, 18.89], [3.43, 2.7, 18.9], [-0.35, 5.98, 18.88], [0.6, 3.26, 18.92], [-5.99, 7.04, 18.89], [-3.17, 6.5, 18.88], [-2.23, 3.81, 18.92], [2.38, 8.2, 1.78], [-1.32, 1.62, 1.91], [-3.24, 4.9, 1.7], [2.42, 1.67, 1.87], [0.53, 4.96, 1.78], [-1.39, 8.15, 1.88], [4.25, 4.92, 1.92], [4.37, 7.1, 4.93], [0.6, 0.57, 4.94], [-1.27, 3.84, 4.88], [-3.15, 7.06, 4.94], [2.47, 3.83, 4.94], [0.61, 7.08, 4.93], [6.23, 3.83, 4.97], [6.4, 6.01, 8.04], [-5.01, 6.04, 8.03], [0.65, 2.75, 8.06], [-1.2, 5.93, 8.04], [4.43, 2.75, 8.01], [2.62, 6.0, 8.03], [0.65, 9.19, 8.0], [-1.12, 3.76, 9.64], [-3.01, 4.83, 10.82], [2.76, 1.75, 11.23], [0.71, 4.92, 10.89], [-1.24, 8.26, 11.2], [4.59, 4.9, 11.2], [2.49, 8.17, 11.09], [-1.1, 1.6, 11.08]], "top_of_the_easiest_route_A": [[-0.59, 0.9, 23.2], [-2.21, 4.07, 23.35], [-4.24, 7.51, 22.83], [1.65, 4.19, 22.98], [0.08, 7.57, 22.54], [5.31, 4.47, 23.31], [3.68, 7.44, 23.27], [-2.16, 1.92, 24.7], [-4.09, 5.49, 24.52], [1.62, 2.03, 24.68], [-0.27, 5.27, 24.54], [-2.31, 8.39, 24.72], [3.48, 5.18, 24.72], [1.52, 8.48, 24.53], [0.34, 1.65, 20.4], [-3.5, 4.88, 20.4], [-2.52, 2.18, 20.39], [0.32, 9.25, 20.28], [-6.31, 5.42, 20.39], [4.04, 5.92, 20.4], [5.02, 3.21, 20.4], [1.24, 6.48, 20.29], [2.19, 3.77, 20.4], [-4.4, 7.58, 20.32], [-1.62, 7.06, 20.34], [-0.64, 4.39, 20.41], [-1.22, 1.07, 21.62], [-5.1, 4.27, 21.66], [5.32, 4.85, 21.65], [-1.12, 8.68, 21.72], [1.47, 8.1, 21.56], [2.38, 5.4, 21.76], [3.46, 2.63, 21.77], [-0.35, 6.09, 21.67], [0.6, 3.31, 21.8], [-5.9, 7.04, 21.73], [-3.16, 6.54, 21.75], [-2.22, 3.82, 21.66], [6.92, 2.9, 23.79], [-4.01, 3.24, 24.41], [-6.06, 6.5, 23.66], [-0.22, 3.02, 23.9], [-2.21, 6.38, 23.61], [3.49, 3.05, 23.75], [1.75, 6.31, 23.8], [-5.23, 6.02, 0.98], [0.47, 2.73, 1.1], [-1.39, 5.99, 0.98], [4.2, 2.75, 1.09], [2.34, 6.01, 1.02], [0.4, 9.21, 1.04], [6.06, 5.87, 1.45], [0.47, 0.53, 2.64], [-1.4, 3.82, 2.58], [-3.33, 7.0, 2.64], [2.28, 3.78, 2.63], [0.44, 7.06, 2.59], [6.07, 3.73, 2.68], [4.16, 7.1, 2.6], [-3.34, 4.84, 4.07], [2.31, 1.57, 4.15], [0.45, 4.84, 4.1], [-1.46, 8.05, 4.16], [4.17, 4.81, 4.19], [2.3, 8.12, 4.09], [-1.45, 1.53, 4.18], [-5.23, 5.89, 5.73], [0.44, 2.64, 5.68], [-1.43, 5.9, 5.6], [4.16, 2.62, 5.75], [2.3, 5.9, 5.69], [0.43, 9.14, 5.66], [6.06, 5.93, 5.52], [-1.38, 3.7, 7.12], [-3.4, 6.99, 7.23], [2.29, 3.68, 7.15], [0.45, 6.94, 7.17], [6.04, 3.61, 7.21], [4.14, 6.93, 7.14], [0.42, 0.42, 7.22], [-3.27, 4.72, 8.36], [2.21, 1.39, 8.85], [0.32, 4.81, 8.66], [-1.48, 8.03, 8.75], [4.25, 4.84, 8.55], [2.21, 7.95, 8.8], [-1.47, 1.5, 8.67], [0.22, 2.39, 10.34], [-1.58, 5.85, 10.15], [3.93, 2.17, 10.47], [2.18, 5.86, 10.37], [0.33, 9.06, 10.19], [6.01, 5.91, 10.06], [-5.58, 5.84, 10.36], [-1.82, 3.75, 11.56], [-3.42, 6.65, 11.63], [2.22, 3.84, 12.26], [0.1, 6.68, 11.7], [6.19, 3.74, 12.28], [4.15, 7.02, 11.64], [-7.49, 6.64, 12.18], [-1.31, 1.03, 13.04], [-5.02, 4.28, 13.26], [5.34, 4.83, 13.3], [-1.28, 8.75, 13.17], [1.6, 8.26, 13.15], [2.49, 5.33, 13.28], [3.33, 2.83, 13.29], [-0.28, 6.07, 13.26], [0.73, 3.37, 13.25], [-6.08, 7.12, 13.14], [-3.18, 6.53, 13.3], [-2.16, 3.81, 13.25], [0.28, 1.71, 14.53], [-3.45, 4.89, 14.53], [-2.5, 2.19, 14.56], [0.3, 9.22, 14.53], [-6.25, 5.44, 14.53], [4.08, 5.94, 14.55], [4.94, 3.24, 14.6], [1.29, 6.54, 14.53], [2.16, 3.82, 14.73], [-4.45, 7.63, 14.52], [-1.59, 7.09, 14.53], [-0.61, 4.39, 14.52], [-1.27, 1.11, 16.02], [-5.02, 4.34, 16.02], [5.31, 4.88, 16.05], [-1.27, 8.69, 16.02], [1.56, 8.16, 16.0], [2.5, 5.46, 16.07], [3.42, 2.7, 16.08], [-0.32, 5.99, 16.01], [0.59, 3.28, 16.07], [-5.98, 7.08, 16.01], [-3.16, 6.52, 16.0], [-2.2, 3.81, 16.02], [0.29, 1.64, 17.47], [-3.47, 4.88, 17.46], [-2.52, 2.18, 17.47], [0.3, 9.24, 17.43], [-6.28, 5.43, 17.44], [4.06, 5.97, 17.48], [5.0, 3.26, 17.48], [1.24, 6.52, 17.44], [2.17, 3.8, 17.51], [-4.41, 7.59, 17.45], [-1.59, 7.06, 17.44], [-0.65, 4.36, 17.47], [-1.26, 1.11, 18.89], [-5.04, 4.34, 18.91], [5.32, 4.87, 18.92], [-1.26, 8.68, 18.87], [1.55, 8.14, 18.85], [2.5, 5.42, 18.9], [3.44, 2.71, 18.91], [-0.34, 5.98, 18.87], [0.6, 3.27, 18.92], [-5.98, 7.05, 18.89], [-3.16, 6.5, 18.88], [-2.21, 3.82, 18.92], [2.3, 8.18, 1.75], [-1.41, 1.59, 1.89], [-3.31, 4.86, 1.69], [2.35, 1.62, 1.86], [0.46, 4.92, 1.77], [-1.47, 8.11, 1.87], [4.15, 4.87, 1.92], [4.15, 7.02, 4.87], [0.44, 0.48, 4.95], [-1.43, 3.74, 4.85], [-3.35, 6.98, 4.94], [2.31, 3.72, 4.92], [0.46, 6.99, 4.88], [6.04, 3.71, 4.95], [6.12, 5.84, 7.75], [-5.25, 5.77, 8.11], [0.49, 2.61, 8.06], [-1.46, 5.92, 7.88], [4.08, 2.62, 8.21], [2.29, 5.77, 8.07], [0.42, 9.08, 7.96], [0.23, 4.59, 10.85], [-3.59, 4.8, 10.48], [2.02, 1.32, 11.28], [2.33, 3.67, 9.92], [-1.54, 8.11, 11.08], [4.9, 4.08, 10.51], [2.0, 7.9, 11.2], [-1.69, 1.42, 10.97]]}, "notes_on_the_results": {"doubts": ["For the Co interstitial, at the interface: in its lowest form the two sides have sheared by 0.4 Å, which one defect couldn't do to a wide interface, so its energy depends on the cell's coverage.", "For the Co interstitial, at the interface: the final single point at its highest point along [-101] is magnetic, which lowers it by 0.08 eV in r²SCAN, and it wasn't relaxed in that state.", "For the Co interstitial, at the interface: the final single point at its highest point along [1-21] is magnetic, which lowers it by 0.08 eV in r²SCAN, and it wasn't relaxed in that state."]}, "run_times": ["search for forms and paths on the learned potential PET-OMAT (190 atoms): 5,561 s on 16 vCPUs (Intel Xeon).", "r²SCAN relaxations of forms, paths and saddles in the DFT code, 77 runs (97 to 190 atoms): 193 to 19,617 s each on 8 vCPUs (AMD EPYC, Intel Xeon).", "search for forms and paths on the learned potential PET-OMAT, 15 runs (97 to 190 atoms): 3 to 1,840 s each on 8 vCPUs (AMD EPYC, Intel Xeon).", "r²SCAN single point, with a search for lower electronic states, in the DFT code, 14 runs (190 atoms): 70 to 130 s each on one H100.", "PBEsol stresses of the perfect crystal, for its lattice, in the DFT code (3 atoms): 6 s on 16 vCPUs (AMD EPYC).", "PBEsol single point, with a search for lower electronic states, in the DFT code, 4 runs (189 to 190 atoms): 27 to 31 s each on one H100.", "RPBE stresses of the perfect crystal, for its lattice, in the DFT code (3 atoms): 6 s on 16 vCPUs (AMD EPYC).", "RPBE single point, with a search for lower electronic states, in the DFT code, 3 runs (190 atoms): 36 to 57 s each on one H100.", "r²SCAN single point, with a search for lower electronic states, in the DFT code (189 atoms): 76 s on one H200.", "RPBE single point, with a search for lower electronic states, in the DFT code (189 atoms): 30 s on one H200.", "r²SCAN single point, with a search for lower electronic states, in the DFT code, 10 runs (96 to 97 atoms): 340 to 845 s each on 8 vCPUs (AMD EPYC, Intel Xeon).", "PBEsol single point, with a search for lower electronic states, in the DFT code, 3 runs (96 to 97 atoms): 219 to 286 s each on 8 vCPUs (AMD EPYC).", "RPBE single point, with a search for lower electronic states, in the DFT code, 3 runs (96 to 97 atoms): 174 to 328 s each on 8 vCPUs (AMD EPYC)."]}